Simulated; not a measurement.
{"formula": "Y2Au3Al4Sn", "space_group": "P-4m2", "property": "orbital make-up of the electronic states", "method": {"name": "r²SCAN, with Löwdin's projections of the states", "program": "our DFT code", "known_error": "In our tests on 61 crystals, our DFT code and VASP agreed within 0.05 eV on a centre and 1 point on a share nine times in ten, but another choice of orbitals often changes a share by 10 to 60% of itself, and typically moves a centre by 0.1 eV, or by 0.3 for an early metal's d and 0.7 for a metal's p."}, "notes": ["Our DFT code projects the states on free atoms' orbitals, made orthogonal by Löwdin's method, and our own script averages over energy, so counts and shares are approximate.", "A shell's centre is the mean energy of the middle 80% of its filled states, over all its element's atoms, and its marks are the means around their 10% and 90% points. Its count includes its share of the bonds, so a formally empty shell has one too.", "Energies are from the Fermi level, and states are counted down to −12 eV, or −17 for Y 4d, Al 3p, Sn 5s and Sn 5p. A shell may have gaps between its marks, so its centre is a mean and needn't be a level. Weight in a distant band can pull a mark far out, and the centre too.", "Densities of states are of both spins, and are converged to about 5%, except beside narrow peaks and in dips. Those at the Fermi level are averaged over about 0.1 eV, so beside a steep edge they take in its tail.", "The rest of the states lies in shells that aren't named, such as most elements' outer s, or in no orbital, as between the atoms. Most metals' empty p shells aren't projected on, so their neighbours' counts and shares take in part of that weight.", "The d shell of Y is wide enough to take in part of the neighbours' states, so its weight in the filled states and at the Fermi level can be too high.", "These states are calculated without spin–orbit coupling, which would split Au 5d and Sn 5p."], "values": {"filled_shells": {"Y 4d": {"electrons_per_atom": 2.1, "centre_eV": -2.34, "lower_mark_eV": -6.7, "upper_mark_eV": -0.4}, "Au 5d": {"electrons_per_atom": 9.5, "centre_eV": -5.81, "lower_mark_eV": -6.8, "upper_mark_eV": -4.4}, "Al 3p": {"electrons_per_atom": 2.4, "centre_eV": -3.61, "lower_mark_eV": -7.9, "upper_mark_eV": -0.7}, "Sn 5s": {"electrons_per_atom": 1.2, "centre_eV": -8.46, "lower_mark_eV": -10.8, "upper_mark_eV": -2.8}, "Sn 5p": {"electrons_per_atom": 2.9, "centre_eV": -4.2, "lower_mark_eV": -7.7, "upper_mark_eV": -1.2}}, "states_at_the_fermi_level_per_eV_per_atom": 0.3, "mean_states_per_eV_per_atom_in_ranges_from_the_fermi_level": {"−1.5 to 0 eV": 0.42, "−0.3 to 0 eV": 0.31, "0 to 0.3 eV": 0.3, "0 to 1.5 eV": 0.31}, "shares_at_the_fermi_level_percent": {"Y 4d": 40, "Al 3p": 29, "Au 5d": 7, "Sn 5p": 6, "Sn 5s": 1, "the rest": 17}, "states_at_the_fermi_level_per_eV_per_atom_of_its_element": {"Y 4d": 0.59, "Au 5d": 0.065, "Al 3p": 0.22, "Sn 5s": 0.037, "Sn 5p": 0.17}}, "structure": {"cell": {"a": 4.283, "c": 10.959}, "sites": [["Y", "2g", 0, 0.5, 0.2573], ["Au", "1a", 0, 0, 0], ["Au", "2g", 0, 0.5, 0.6299], ["Al", "1c", 0.5, 0.5, 0.5], ["Al", "1d", 0, 0, 0.5], ["Al", "2g", 0, 0.5, 0.8502], ["Sn", "1b", 0.5, 0.5, 0]], "relaxed_in": "r²SCAN", "starting_structure": "a guess, made by putting other elements into a known structure and scaling its cell"}, "ground_state": {"method": "r²SCAN", "program": "our DFT code", "energy_above_hull_meV_per_atom": 66, "magnetic_order": "none"}, "notes_on_the_results": {"notes": ["Within 1.5 eV of the Fermi level the density of states, per eV and atom and averaged over about 0.1 eV, is highest (0.68) at +1.40 eV. Within 1.5 eV of the Fermi level it is lowest (0.15) at +1.10 eV."]}, "run_times": {"this_property": ["Our DFT code, r²SCAN single point with density of states (10 atoms, 256 k-points, 1,350-point k-mesh for the density of states): 25 s on 16 vCPUs (AMD EPYC)."]}}